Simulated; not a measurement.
{"material": "Fm-3m RbI(100) on I4/mmm Ba₂ZrO₄(001)", "family": "junctions of semiconductors and insulators", "design": {"substrate": "Ba2ZrO4", "film": "RbI", "fit": 1}, "method": "One abrupt interface between two stoichiometric slabs in vacuum, at 0 K, with the film strained to the substrate. Indices are on the axes of each space group's standard setting. Each crystal was relaxed beforehand in r²SCAN+rVV10 in VASP. The learned potential PET-MAD ranked its faces and endings, and with D3 chose the arrangement, and but for magnetic metals and some other magnets set the film's thinning and inner displacements and each slab's far face, which DFT holds as they are. r²SCAN+rVV10 in our DFT code (PAW, 480 eV, dipole correction) relaxed up to 6 Å on each side of the interface, and the same atoms of each slab alone, for up to three pairs of endings. The values are those of the pair with the highest work of separation less the cost of its two cuts, which is the potential's less what the bare slabs gain in DFT. Band edges are those of the unstrained bulk crystals in HSE06, plus any spin–orbit shift from r²SCAN in VASP, lined up by the atoms' potentials in each slab's middle, and followed to the interface along any field there.", "check_against_measurements": {"summary": "The valence offsets were compared with published measurements on 103 pairs, whatever face was measured, and the conduction offsets on 40, many of them derived from measured gaps. They were 0.91 and 0.93 eV off (root mean square). Half of the valence offsets were within 0.38 eV, but 19 missed by over 1 eV, and the worst by 3.9 eV. Sorted afterwards, those with a face that is said to be made neutral by a partly filled plane, or with a warning of a field, did no better than predicting no change, and those with a gap of over 6 eV were about 1.2 eV off. The work and the dipole are unchecked. About a fifth of the library was added after this comparison: most of its magnets, ordered alloys and semimetals, every crystal of over 24 atoms, and those with Pr, Nd or a noble gas.", "properties": {"valence offset": {"bar": "missed, with a mean error in a change of 0.92 eV, against a bar of 0.35 and 1.76 for predicting no change", "least_change_taken_as_resolved": "0.95 eV"}, "conduction offset": {"bar": "missed, with a mean error in a change of 0.70 eV, against a bar of 0.35 and 1.42 for predicting no change", "least_change_taken_as_resolved": "0.95 eV"}}}, "known_limit": "Our DFT code often warns that a k-mesh, which is shifted off Γ, lacks the crystal's symmetry. For 107 bulk crystals with that warning, the HSE06 gaps were within 0.1 eV of VASP's. Its effect on the slabs is untested.", "warnings": ["Nothing tests how far the two crystals would react in time, or whether this interface could be grown. Other faces, endings or oxygen contents can give very different values."], "substrate": {"formula": "Ba2ZrO4", "space_group": "I4/mmm", "lattice_lengths_A": [4.182, 4.182, 13.431], "face": "(001)", "cells_in_the_ending": 1, "outer_planes_before_relaxing": "BaO, ZrO₂ at 2.1 Å", "on_the_relaxed_bare_face": "each element's outermost atom lies at a depth of 0.0 Å for O, 0.1 Å for Ba and 2.1 Å for Zr", "hse06_gap_eV": 4.61, "r2scan_rvv10_gap_without_spin_orbit_coupling_eV": 3.61, "spin_orbit_coupling_included": true, "bare_ionisation_energy_eV": 4.72, "bare_electron_affinity_eV": 0.11}, "film": {"formula": "RbI", "space_group": "Fm-3m", "lattice_lengths_A": [7.315, 7.315, 7.315], "face": "(100)", "cells_in_the_ending": 1, "outer_planes_before_relaxing": "RbI, RbI at 3.7 Å", "on_the_relaxed_bare_face": "each element's outermost atom lies at a depth of 0.0 Å for I and 0.0 Å for Rb", "note": "The lattice lengths are the unstrained crystal's, and the bare levels the strained film's.", "hse06_gap_eV": 4.61, "r2scan_rvv10_gap_without_spin_orbit_coupling_eV": 4.42, "spin_orbit_coupling_included": true, "bare_ionisation_energy_eV": 5.94, "bare_electron_affinity_eV": 1.33}, "fit": "5 cells of RbI(100) on 8 of Ba₂ZrO₄(001), with [031] along [1-10], in 139.9 Å² and 218 atoms; the film is strained by +2.3% and +2.3% in the plane and −0.2% along its normal", "values": {"valence_offset_eV": -0.7, "conduction_offset_eV": -0.7, "work_of_separation_J_per_m2": 0.27, "shortest_distance_across_A": 2.92, "interface_dipole_eV": 0.52, "alignment": "staggered (type II), with the lower conduction edge in RbI and the higher valence edge in Ba₂ZrO₄"}, "standard_errors": {}, "definitions": {"valence_offset_eV": "The film's valence edge less the substrate's.", "conduction_offset_eV": "The film's conduction edge less the substrate's.", "work_of_separation_J_per_m2": "The energy to part the interface into two relaxed slabs, with the film still strained.", "shortest_distance_across_A": "The shortest distance between an atom of the substrate and one of the film.", "interface_dipole_eV": "How far joining raises the film's levels against the substrate's, from where a common vacuum level puts them."}, "search": ["the learned potential PET-MAD, with D3's dispersion, relaxed 32 placings, and has a work of separation of 0.30 J/m² for this one", "Ba₂ZrO₄ ends, before relaxing and in one cell of its face, in BaO, ZrO₂ at 2.1 Å", "RbI ends, before relaxing and in one cell of its face, in RbI, RbI at 3.7 Å"], "other_endings": [], "bonding": "shortest distance across 2.92 Å (Rb–O, the film's atom first); contacts within 1.17 times their covalent radii and 0.7 Å of both atoms' shortest: Rb–O 1.4 per nm² at 2.92–2.95 Å, I–Ba 4.3 per nm² at 3.56–3.97 Å, Rb–Ba 2.9 per nm² at 3.71–3.99 Å", "structure": {"cell_A": [[8.363, 8.363, 0.0], [-8.363, 8.363, 0.0], [0.0, 0.0, 50.4]], "symbols": "O Ba Zr O O Ba O O Ba Zr O O Ba O O Ba Zr O O Ba O O Ba Zr O O Ba O O Ba Zr O O Ba O O Ba Zr O O Ba O O Ba Zr O O Ba O O Ba Zr O O Ba O O Ba Zr O O Ba O O Ba Zr O O Ba O O Ba Zr O O Ba O O Ba Zr O O Ba O O Ba Zr O O Ba O O Ba Zr O O Ba O O Ba Zr O O Ba O O Ba Zr O O Ba O O Ba Zr O O Ba O O Ba Zr O O Ba O O Ba Zr O O Ba O O Ba Zr O O Ba O O Ba Zr O O Ba O O Ba Zr O O Ba O O Ba Zr O O Ba O O Ba Zr O O Ba O Rb I Rb I Rb I Rb I Rb I Rb I Rb I Rb I Rb I Rb I Rb I Rb I Rb I Rb I Rb I Rb I Rb I Rb I Rb I Rb I Rb I Rb I Rb I Rb I Rb I", "substrate_atoms": 168, "positions_from_the_learned_potential_A": [[4.17, 12.55, 7.45], [-2.09, 6.28, 7.57], [4.18, 12.55, 9.52], [-2.1, 4.18, 9.52], [-4.19, 6.27, 9.52], [-2.09, 6.27, 11.52], [-4.19, 4.19, 11.67], [-2.09, 6.27, 14.13], [-4.18, 4.18, 14.26], [-2.09, 6.27, 16.25], [-4.18, 6.27, 16.25], [-2.09, 4.18, 16.25], [-4.18, 4.18, 18.23], [-2.09, 6.27, 18.37], [-4.21, 4.22, 20.8], [-2.08, 6.29, 20.97], [-4.15, 4.18, 22.94], [-2.08, 4.16, 22.81], [-4.16, 6.28, 23.02], [-2.09, 6.28, 24.93], [-4.01, 4.11, 25.0], [-4.19, 8.37, 7.45], [-2.09, 10.46, 7.57], [-4.18, 8.37, 9.52], [-2.1, 8.36, 9.52], [-4.19, 10.46, 9.52], [-2.09, 10.45, 11.52], [-4.19, 8.37, 11.67], [-2.09, 10.45, 14.13], [-4.18, 8.36, 14.26], [-2.09, 10.45, 16.25], [-4.18, 10.45, 16.25], [-2.09, 8.36, 16.25], [-4.18, 8.36, 18.23], [-2.09, 10.45, 18.37], [-4.13, 8.23, 20.76], [-2.03, 10.46, 20.98], [-4.17, 8.39, 22.88], [-2.09, 8.38, 22.96], [-4.16, 10.46, 22.69], [-2.27, 10.43, 24.98], [-4.28, 8.64, 24.91], [8.35, 8.37, 7.45], [-6.27, 10.46, 7.57], [8.36, 8.37, 9.52], [-6.28, 8.36, 9.52], [-0.01, 2.09, 9.52], [2.09, 2.09, 11.52], [-0.01, 0.01, 11.67], [2.09, 2.09, 14.13], [0.0, 0.0, 14.26], [2.09, 2.09, 16.25], [0.0, 2.09, 16.25], [-6.27, 8.36, 16.25], [0.0, 0.0, 18.23], [2.09, 2.09, 18.37], [-0.05, 0.14, 20.77], [2.05, 2.12, 20.95], [-0.0, 16.69, 22.89], [-6.27, 8.35, 22.81], [-0.01, 2.07, 23.06], [-6.31, 10.35, 24.89], [0.13, 16.42, 24.93], [-0.01, 4.19, 7.45], [2.09, 6.28, 7.57], [-0.0, 4.18, 9.52], [2.09, 4.18, 9.52], [-0.01, 6.27, 9.52], [2.09, 6.27, 11.52], [-0.01, 4.19, 11.67], [2.09, 6.27, 14.13], [0.0, 4.18, 14.26], [2.09, 6.27, 16.25], [-0.0, 6.27, 16.25], [2.09, 4.18, 16.25], [0.0, 4.18, 18.23], [2.09, 6.27, 18.37], [0.04, 4.12, 20.81], [2.11, 6.3, 21.0], [-0.02, 4.18, 22.96], [2.07, 4.18, 22.98], [0.0, 6.28, 22.93], [1.96, 6.17, 24.99], [-0.18, 4.3, 25.02], [-0.01, 8.37, 7.45], [2.09, 10.46, 7.57], [-0.0, 8.37, 9.52], [2.09, 8.36, 9.52], [-0.01, 10.46, 9.52], [2.09, 10.45, 11.52], [-0.01, 8.37, 11.67], [2.09, 10.45, 14.13], [0.0, 8.36, 14.26], [2.09, 10.45, 16.25], [0.0, 10.45, 16.25], [2.09, 8.36, 16.25], [0.0, 8.36, 18.23], [2.09, 10.45, 18.37], [0.07, 8.46, 20.91], [2.09, 10.42, 21.0], [0.0, 8.39, 23.08], [2.1, 8.35, 23.16], [0.02, 10.47, 23.18], [2.21, 10.57, 24.98], [-0.14, 8.26, 25.15], [-0.01, 12.55, 7.45], [-6.27, 6.28, 7.57], [-0.0, 12.55, 9.52], [2.09, 12.54, 9.52], [-0.01, 14.64, 9.52], [2.09, 14.64, 11.52], [-0.01, 12.55, 11.67], [2.09, 14.64, 14.13], [-0.0, 12.54, 14.26], [2.09, 14.64, 16.25], [-0.0, 14.64, 16.25], [2.09, 12.54, 16.25], [-0.0, 12.54, 18.23], [2.09, 14.64, 18.37], [-0.02, 12.37, 20.85], [-6.23, 6.23, 20.94], [0.02, 12.55, 23.0], [2.12, 12.54, 22.95], [-0.02, 14.62, 22.69], [-6.21, 6.33, 24.86], [0.2, 12.88, 25.02], [4.17, 4.19, 7.45], [-2.09, 14.64, 7.57], [4.18, 4.18, 9.52], [-2.1, 12.54, 9.52], [4.18, 6.27, 9.52], [6.27, 6.27, 11.52], [4.18, 4.19, 11.67], [6.27, 6.27, 14.13], [4.18, 4.18, 14.26], [6.27, 6.27, 16.25], [4.18, 6.27, 16.25], [-2.09, 12.54, 16.25], [4.18, 4.18, 18.23], [6.27, 6.27, 18.37], [4.2, 4.36, 20.86], [6.2, 6.26, 20.98], [4.16, 4.17, 23.02], [-2.09, 12.53, 23.12], [4.18, 6.25, 23.22], [-1.88, 14.63, 24.98], [-4.36, 12.17, 25.04], [4.17, 8.37, 7.45], [-2.09, 2.09, 7.57], [4.18, 8.37, 9.52], [6.27, 8.36, 9.52], [4.18, 10.46, 9.52], [6.27, 10.45, 11.52], [4.18, 8.37, 11.67], [6.27, 10.45, 14.13], [4.18, 8.36, 14.26], [6.27, 10.45, 16.25], [4.18, 10.45, 16.25], [6.27, 8.36, 16.25], [4.18, 8.36, 18.23], [6.27, 10.45, 18.37], [4.13, 8.25, 20.92], [6.26, 10.42, 20.97], [4.19, 8.33, 23.1], [6.28, 8.34, 22.98], [4.18, 10.44, 22.93], [-2.1, 2.11, 24.94], [4.32, 8.52, 25.17], [-5.37, 10.95, 42.92], [-3.7, 7.6, 42.95], [-3.69, 7.61, 39.29], [1.31, 14.29, 39.28], [-5.37, 10.94, 35.63], [-3.7, 7.6, 35.63], [-3.68, 7.6, 31.98], [-5.36, 10.95, 31.96], [-5.17, 11.02, 28.44], [-3.7, 7.49, 28.22], [-0.35, 9.27, 42.92], [1.32, 5.93, 42.95], [1.33, 5.93, 39.29], [-2.03, 4.25, 39.28], [-0.35, 9.27, 35.63], [1.32, 5.92, 35.63], [1.35, 5.95, 32.07], [-0.37, 9.28, 31.84], [-0.25, 9.03, 28.15], [1.44, 5.87, 28.48], [1.32, 14.29, 42.92], [2.99, 10.95, 42.95], [3.0, 10.95, 39.29], [-0.36, 9.27, 39.28], [1.32, 14.29, 35.63], [2.99, 10.94, 35.63], [2.97, 10.94, 32.05], [1.31, 14.33, 31.98], [1.13, 14.32, 28.49], [2.87, 11.09, 28.44], [-2.02, 4.26, 42.92], [-0.35, 0.91, 42.95], [-0.34, 0.92, 39.29], [4.66, 7.6, 39.28], [-2.03, 4.25, 35.63], [-0.35, 0.91, 35.63], [-0.36, 0.95, 31.99], [-2.02, 4.27, 31.94], [-1.99, 4.28, 28.39], [-0.31, 1.1, 28.22], [4.67, 7.6, 42.92], [-2.03, 12.62, 42.95], [-2.02, 12.62, 39.29], [-5.38, 10.94, 39.28], [4.66, 7.6, 35.63], [-2.03, 12.62, 35.63], [-2.02, 12.63, 31.98], [4.69, 7.63, 31.83], [4.54, 7.89, 28.13], [-2.01, 12.63, 28.22]], "relaxed_positions_A": [[4.17, 12.55, 7.45], [-2.09, 6.28, 7.57], [4.18, 12.55, 9.52], [-2.1, 4.18, 9.52], [-4.19, 6.27, 9.52], [-2.09, 6.27, 11.52], [-4.19, 4.19, 11.67], [-2.09, 6.27, 14.13], [-4.18, 4.18, 14.26], [-2.09, 6.27, 16.25], [-4.18, 6.27, 16.25], [-2.09, 4.18, 16.25], [-4.18, 4.18, 18.23], [-2.09, 6.27, 18.37], [-4.2, 4.2, 20.82], [-2.07, 6.3, 20.97], [-4.16, 4.18, 22.94], [-2.09, 4.17, 22.85], [-4.17, 6.28, 23.0], [-2.11, 6.28, 24.92], [-4.04, 4.14, 25.01], [-4.19, 8.37, 7.45], [-2.09, 10.46, 7.57], [-4.18, 8.37, 9.52], [-2.1, 8.36, 9.52], [-4.19, 10.46, 9.52], [-2.09, 10.45, 11.52], [-4.19, 8.37, 11.67], [-2.09, 10.45, 14.13], [-4.18, 8.36, 14.26], [-2.09, 10.45, 16.25], [-4.18, 10.45, 16.25], [-2.09, 8.36, 16.25], [-4.18, 8.36, 18.23], [-2.09, 10.45, 18.37], [-4.12, 8.26, 20.78], [-2.03, 10.46, 20.98], [-4.18, 8.39, 22.88], [-2.09, 8.38, 22.99], [-4.16, 10.46, 22.76], [-2.28, 10.43, 24.96], [-4.29, 8.59, 24.93], [8.35, 8.37, 7.45], [-6.27, 10.46, 7.57], [8.36, 8.37, 9.52], [-6.28, 8.36, 9.52], [-0.01, 2.09, 9.52], [2.09, 2.09, 11.52], [-0.01, 0.01, 11.67], [2.09, 2.09, 14.13], [0.0, 0.0, 14.26], [2.09, 2.09, 16.25], [0.0, 2.09, 16.25], [-6.27, 8.36, 16.25], [0.0, 0.0, 18.23], [2.09, 2.09, 18.37], [-0.07, 0.11, 20.79], [2.06, 2.13, 20.95], [-0.0, 16.7, 22.89], [-6.27, 8.36, 22.82], [-0.01, 2.08, 23.04], [-6.32, 10.36, 24.88], [0.12, 16.47, 24.94], [-0.01, 4.19, 7.45], [2.09, 6.28, 7.57], [-0.0, 4.18, 9.52], [2.09, 4.18, 9.52], [-0.01, 6.27, 9.52], [2.09, 6.27, 11.52], [-0.01, 4.19, 11.67], [2.09, 6.27, 14.13], [0.0, 4.18, 14.26], [2.09, 6.27, 16.25], [0.0, 6.27, 16.25], [2.09, 4.18, 16.25], [0.0, 4.18, 18.23], [2.09, 6.27, 18.37], [0.03, 4.16, 20.84], [2.1, 6.3, 21.01], [-0.02, 4.18, 22.96], [2.06, 4.19, 22.99], [-0.0, 6.29, 22.98], [1.96, 6.17, 24.99], [-0.17, 4.26, 25.04], [-0.01, 8.37, 7.45], [2.09, 10.46, 7.57], [-0.0, 8.37, 9.52], [2.09, 8.36, 9.52], [-0.01, 10.46, 9.52], [2.09, 10.45, 11.52], [-0.01, 8.37, 11.67], [2.09, 10.45, 14.13], [0.0, 8.36, 14.26], [2.09, 10.45, 16.25], [0.0, 10.45, 16.25], [2.09, 8.36, 16.25], [0.0, 8.36, 18.23], [2.09, 10.45, 18.37], [0.05, 8.44, 20.93], [2.08, 10.42, 21.0], [0.0, 8.39, 23.08], [2.09, 8.36, 23.16], [0.01, 10.47, 23.16], [2.21, 10.57, 24.97], [-0.12, 8.28, 25.18], [-0.01, 12.55, 7.45], [-6.27, 6.28, 7.57], [-0.0, 12.55, 9.52], [2.09, 12.54, 9.52], [-0.01, 14.64, 9.52], [2.09, 14.64, 11.52], [-0.01, 12.55, 11.67], [2.09, 14.64, 14.13], [0.0, 12.54, 14.26], [2.09, 14.64, 16.25], [0.0, 14.64, 16.25], [2.09, 12.54, 16.25], [0.0, 12.54, 18.23], [2.09, 14.64, 18.37], [-0.02, 12.4, 20.86], [-6.24, 6.23, 20.94], [0.02, 12.55, 23.0], [2.12, 12.54, 22.95], [-0.02, 14.62, 22.75], [-6.21, 6.33, 24.85], [0.19, 12.85, 25.04], [4.17, 4.19, 7.45], [-2.09, 14.64, 7.57], [4.18, 4.18, 9.52], [-2.1, 12.54, 9.52], [4.18, 6.27, 9.52], [6.27, 6.27, 11.52], [4.18, 4.19, 11.67], [6.27, 6.27, 14.13], [4.18, 4.18, 14.26], [6.27, 6.27, 16.25], [4.18, 6.27, 16.25], [-2.09, 12.54, 16.25], [4.18, 4.18, 18.23], [6.27, 6.27, 18.37], [4.19, 4.33, 20.88], [6.2, 6.26, 20.98], [4.16, 4.17, 23.03], [-2.09, 12.54, 23.12], [4.17, 6.25, 23.2], [-1.88, 14.64, 24.97], [-4.36, 12.2, 25.07], [4.17, 8.37, 7.45], [-2.09, 2.09, 7.57], [4.18, 8.37, 9.52], [6.27, 8.36, 9.52], [4.18, 10.46, 9.52], [6.27, 10.45, 11.52], [4.18, 8.37, 11.67], [6.27, 10.45, 14.13], [4.18, 8.36, 14.26], [6.27, 10.45, 16.25], [4.18, 10.45, 16.25], [6.27, 8.36, 16.25], [4.18, 8.36, 18.23], [6.27, 10.45, 18.37], [4.14, 8.27, 20.94], [6.26, 10.43, 20.97], [4.18, 8.34, 23.1], [6.27, 8.35, 23.0], [4.18, 10.44, 22.97], [-2.09, 2.11, 24.93], [4.3, 8.48, 25.19], [-5.36, 10.96, 42.86], [-3.69, 7.62, 42.89], [-3.68, 7.62, 39.23], [1.32, 14.31, 39.22], [-5.36, 10.96, 35.57], [-3.69, 7.61, 35.57], [-3.67, 7.6, 31.91], [-5.35, 10.95, 31.94], [-5.14, 11.04, 28.33], [-3.69, 7.48, 28.27], [-0.34, 9.29, 42.86], [1.33, 5.95, 42.89], [1.34, 5.95, 39.23], [-2.02, 4.27, 39.22], [-0.34, 9.29, 35.57], [1.33, 5.94, 35.57], [1.35, 5.96, 32.01], [-0.36, 9.28, 31.86], [-0.25, 9.0, 28.04], [1.45, 5.86, 28.49], [1.33, 14.31, 42.86], [3.0, 10.96, 42.89], [3.01, 10.97, 39.23], [-0.35, 9.29, 39.22], [1.33, 14.31, 35.57], [3.0, 10.96, 35.57], [2.98, 10.94, 31.99], [1.32, 14.33, 31.97], [1.14, 14.29, 28.41], [2.88, 11.06, 28.46], [-2.01, 4.27, 42.86], [-0.34, 0.93, 42.89], [-0.33, 0.93, 39.23], [4.67, 7.62, 39.22], [-2.02, 4.27, 35.57], [-0.34, 0.92, 35.57], [-0.35, 0.95, 31.91], [-2.02, 4.27, 31.93], [-1.98, 4.27, 28.29], [-0.3, 1.07, 28.26], [4.68, 7.62, 42.86], [-2.02, 12.64, 42.89], [-2.01, 12.64, 39.23], [-5.37, 10.96, 39.22], [4.67, 7.61, 35.57], [-2.02, 12.63, 35.57], [-2.02, 12.63, 31.91], [4.69, 7.63, 31.86], [4.55, 7.89, 28.04], [-2.0, 12.64, 28.25]], "largest_force_eV_per_A": 0.06}, "run_times": ["structure search with the learned potential PET-MAD and D3 (218 atoms): 397 s on 16 vCPUs (AMD EPYC).", "r²SCAN+rVV10 potentials and edges of a bulk crystal in our DFT code, 2 runs (2 to 7 atoms): 3 to 8 s each on 16 vCPUs (AMD EPYC).", "HSE06 band edges of a bulk crystal in our DFT code, 2 runs (2 to 7 atoms): 5 to 9 s each on 16 vCPUs (AMD EPYC).", "r²SCAN+rVV10 relaxation of a slab in our DFT code, 3 runs (50 to 218 atoms): 68 to 3,541 s each on 16 vCPUs (Intel Xeon).", "r²SCAN+rVV10 single point of a slab in our DFT code, 3 runs (50 to 218 atoms): 26 to 374 s each on 16 vCPUs (AMD EPYC)."]}